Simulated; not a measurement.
{"property": "how strain changes a point defect's energies", "host": "diamond", "formula": "C", "defect": "Mn on a site of C", "symbol": "Mn_C", "method": "Plane-wave PAW DFT, in a supercell of 256 sites with one k-point away from Γ, Gaussian smearing of 0.01 eV and no symmetry, at 0 K and without vibrations, dispersion or spin–orbit coupling. Each charge starts from its own lowest site, structure and spin, which a search of many sites, rebonded shapes and random moves had found in r²SCAN and HSE06, without strain. HSE06 relaxed the atoms to 0.005 eV/Å without strain, and to 0.01 at each strain of the series. DD-r²SCAN and r²SCAN each moved the atoms again, without strain. Each method has its own lattice and elastic constants, and its cutoff's middle is 390 eV in HSE06, 570 eV in DD-r²SCAN and 570 eV in r²SCAN. DD-r²SCAN is a dielectric-dependent global hybrid on r²SCAN, whose 17.3% of exact exchange is the inverse of r²SCAN's optical permittivity. G₀W₀ gives only the slope of the host's gap, on r²SCAN's orbitals and lattice and among 6×6×6 k-points. Each relaxed cell was searched for lower electronic states, with an open shell's net spin held. A strained one starts from the unstrained structure and magnetic order, so another form may come lower under strain. Dipoles come from the stress less the perfect supercell's, averaged over the defect's own symmetry. Charged formation energies have Kumagai and Oba's correction, with r²SCAN's static permittivity and its slope in the strain. Their dipoles take the band edge's own slope, in place of the program's estimated offset.", "known_error": "Against measurements, and as a share of their mean size, HSE06 missed the volumes of 12 dopants in Si, Ge, GaAs and diamond by 20% on average, the pressure shifts of 16 levels in Si, Ge, GaAs and InP by 19%, and the traceless dipoles of 6 defects in Si and diamond by 26%, with every clear sign right. Most of those levels' shifts are largely the band's own. No other host was checked, and so no oxide or nitride.", "definitions": "Strain and stress are positive in tension. The conventional cell's a lies along x and its b in the plane of x and y, and tensors are listed as xx, yy, zz, yz, xz and xy. The elastic dipole is minus the formation energy's slope in the strain, with the atoms' chemical potentials fixed. The relaxation volume is that energy's slope in the pressure, where 1 Å³ is 6.24 meV/GPa. It's the crystal's change of volume at a fixed number of sites. An atom's listed neighbours are only its nearest, and may leave out bonds that are over about a tenth longer. A charged defect's values depend on where its electrons go, and have the Fermi level tied to the valence band's top unless they name the conduction band. Where a strain splits either edge, dipoles and slopes take its mean, while the series takes the highest valence state and the lowest conduction one. Under biaxial strain the crystal is a film on the named plane with a free face, and under uniaxial stress a bar along the named direction with free sides, both by linear elasticity. Planes or directions that are alike in HSE06 are listed apart where another method tells them apart. They may be alike only by chance. Otherwise that method's state has less symmetry, or a slight distortion was averaged away in HSE06, and then which of them is singled out is arbitrary. Slopes are for the printed orientation under each equivalent plane or direction. The series takes at each sign the one that lowers the energy most, as if the defect could turn. Each charge is oriented and turned by itself, so the difference of two charges' printed slopes needn't be a level's.", "notes": ["In DD-r²SCAN the dipole of the charge 0 has other axes than in HSE06, so that state has turned or taken another distortion.", "At some strains the program doubted the state or energy of the charge 0 (changed_orbitals).", "The series has no value for the charge 0 at any strain, since its run didn't start in the same electronic state."], "host_crystal": {"space_group": "Fd-3m", "a_b_c_Å": {"HSE06": [3.545, 3.545, 3.545], "DD-r²SCAN": [3.546, 3.546, 3.546], "r²SCAN": [3.56, 3.56, 3.56]}, "volume_per_atom_Å3": {"HSE06": 5.57, "DD-r²SCAN": 5.57, "r²SCAN": 5.64}, "bulk_modulus_GPa": {"HSE06": 471, "DD-r²SCAN": 471, "r²SCAN": 451}, "elastic_constants_in_HSE06_GPa": {"C11": 1138, "C12": 137, "C44": 609}, "band_gap_eV": {"HSE06": 5.33, "DD-r²SCAN": 5.62, "r²SCAN": 4.36}, "gap_under_pressure_meV_per_GPa": {"HSE06": 5.3, "DD-r²SCAN": 5.5, "r²SCAN": 5.2, "G₀W₀": 6.2}, "dipole_to_add_per_unit_charge_for_the_conduction_band_in_HSE06_eV": [2.5, 2.5, 2.5, 0.0, 0.0, 0.0]}, "states": [{"charge": 1, "net_spin_μB": 2, "structure_in_HSE06": {"point_group_within_0.04_Å": "-43m", "in_words": "One Mn has 4 C at 1.76 Å, and lies on a site of C, which in the perfect crystal has 4 neighbours at a mean 1.53 Å. The largest moments, in μB, are 2.07 on Mn.", "nearest_atoms_Å": ["Mn 0.00 0.00 0.00", "C 1.02 -1.02 -1.02", "C -1.02 1.02 -1.02", "C -1.02 -1.02 1.02", "C 1.02 1.02 1.02"]}, "Bader_charges_and_volumes_in_HSE06": "Mn +1.13 e and 7.3 Å³", "elastic_dipole_eV": {"HSE06": [26.1, 26.1, 26.1, 0.0, 0.0, 0.0], "DD-r²SCAN": [26.3, 26.3, 26.3, 0.0, 0.0, 0.0], "r²SCAN": [25.7, 25.7, 25.7, 0.0, 0.0, 0.0]}, "relaxation_volume_Å3": {"HSE06": 8.9, "DD-r²SCAN": 8.9, "r²SCAN": 9.1}, "relaxation_volume_with_the_Fermi_level_at_the_conduction_band_Å3": {"HSE06": 9.7, "DD-r²SCAN": 9.8, "r²SCAN": 9.9}, "slopes_of_the_formation_energy": {"meV_per_%_of_biaxial_strain": {"(0 0 1), (0 1 0), (1 0 0)": {"HSE06": -459, "DD-r²SCAN": -467, "r²SCAN": -458}}, "meV_per_%_of_strain_under_uniaxial_stress": {"[1 1 0], [1 -1 0], [1 0 -1], [0 1 1], [1 0 1], [0 1 -1]": {"HSE06": -227, "DD-r²SCAN": -231, "r²SCAN": -226}}}}, {"charge": 0, "net_spin_μB": 1, "structure_in_HSE06": {"point_group_within_0.04_Å": "-42m", "in_words": "One Mn has 4 C at 1.75 Å, and lies on a site of C, which in the perfect crystal has 4 neighbours at a mean 1.53 Å. The largest moments, in μB, are 0.99 on Mn.", "nearest_atoms_Å": ["Mn 0.00 0.00 0.00", "C 1.02 -1.01 -1.01", "C -1.02 1.01 -1.01", "C -1.02 -1.01 1.01", "C 1.02 1.01 1.01"]}, "Bader_charges_and_volumes_in_HSE06": "Mn +1.03 e and 7.4 Å³", "elastic_dipole_eV": {"HSE06": [28.9, 24.0, 24.0, 0.0, 0.0, 0.0], "DD-r²SCAN": [24.0, 24.0, 29.3, 0.0, 0.0, 0.0], "r²SCAN": [28.6, 23.3, 23.3, 0.0, 0.0, 0.0]}, "relaxation_volume_Å3": {"HSE06": 8.7, "DD-r²SCAN": 8.8, "r²SCAN": 8.9}, "slopes_of_the_formation_energy": {"meV_per_%_of_biaxial_strain": {"(0 0 1)": {"HSE06": -471, "DD-r²SCAN": -416, "r²SCAN": -469}, "(0 1 0)": {"HSE06": -471, "DD-r²SCAN": -480, "r²SCAN": -469}, "(1 0 0)": {"HSE06": -410, "DD-r²SCAN": -480, "r²SCAN": -405}}, "meV_per_%_of_strain_under_uniaxial_stress": {"[1 1 0], [1 -1 0]": {"HSE06": -233, "DD-r²SCAN": -206, "r²SCAN": -232}, "[1 0 -1], [1 0 1]": {"HSE06": -233, "DD-r²SCAN": -238, "r²SCAN": -232}, "[0 1 1], [0 1 -1]": {"HSE06": -203, "DD-r²SCAN": -238, "r²SCAN": -200}}}}, {"charge": -1, "net_spin_μB": 0, "structure_in_HSE06": {"point_group_within_0.04_Å": "-43m", "in_words": "One Mn has 4 C at 1.74 Å, and lies on a site of C, which in the perfect crystal has 4 neighbours at a mean 1.53 Å.", "nearest_atoms_Å": ["Mn 0.00 0.00 0.00", "C 1.01 -1.01 -1.01", "C -1.01 1.01 -1.01", "C -1.01 -1.01 1.01", "C 1.01 1.01 1.01"]}, "Bader_charges_and_volumes_in_HSE06": "Mn +0.89 e and 7.5 Å³", "elastic_dipole_eV": {"HSE06": [26.3, 26.3, 26.3, 0.0, 0.0, 0.0], "DD-r²SCAN": [26.5, 26.5, 26.5, 0.0, 0.0, 0.0], "r²SCAN": [25.6, 25.6, 25.6, 0.0, 0.0, 0.0]}, "relaxation_volume_Å3": {"HSE06": 9.0, "DD-r²SCAN": 9.0, "r²SCAN": 9.1}, "relaxation_volume_with_the_Fermi_level_at_the_conduction_band_Å3": {"HSE06": 8.1, "DD-r²SCAN": 8.1, "r²SCAN": 8.3}, "slopes_of_the_formation_energy": {"meV_per_%_of_biaxial_strain": {"(0 0 1), (0 1 0), (1 0 0)": {"HSE06": -463, "DD-r²SCAN": -472, "r²SCAN": -457}}, "meV_per_%_of_strain_under_uniaxial_stress": {"[1 1 0], [1 -1 0], [1 0 -1], [0 1 1], [1 0 1], [0 1 -1]": {"HSE06": -229, "DD-r²SCAN": -233, "r²SCAN": -226}}}}], "levels": [{"transition": "(+1/0)", "above_the_valence_band_eV": {"HSE06": 1.38, "DD-r²SCAN": 1.61, "r²SCAN": 1.02}, "growth_of_its_distance_from_the_valence_band_meV_per_GPa": {"HSE06": -1, "DD-r²SCAN": -1, "r²SCAN": -1}, "growth_of_its_distance_from_the_conduction_band_meV_per_GPa": {"HSE06": 6, "DD-r²SCAN": 6, "r²SCAN": 6}}, {"transition": "(0/-1)", "above_the_valence_band_eV": {"HSE06": 3.09, "DD-r²SCAN": 3.23, "r²SCAN": 2.56}, "growth_of_its_distance_from_the_valence_band_meV_per_GPa": {"HSE06": 2, "DD-r²SCAN": 2, "r²SCAN": 1}, "growth_of_its_distance_from_the_conduction_band_meV_per_GPa": {"HSE06": 4, "DD-r²SCAN": 4, "r²SCAN": 4}}], "agreement_of_the_methods": "Each of the defect's volumes and slopes has 3 methods. Of the 17 that aren't close to zero, they agree on every sign, and their range is a median 3% of the largest size.", "series_in_HSE06": {"hydrostatic_pressure": {"volume_change_%": [-1.5, 0.0, 1.5], "pressure_GPa": [7.27, 0.0, -6.85], "band_gap_eV": [5.365, 5.327, 5.29], "charge_+1": {"change_in_formation_energy_meV": [396, 0, -386], "the_same_at_the_conduction_band_meV": [434, 0, -423], "mean_distance_from_Mn_to_its_4_nearest_C_Å": [1.755, 1.763, 1.771]}, "charge_0": {"change_in_formation_energy_meV": [null, 0, null], "mean_distance_from_Mn_to_its_4_nearest_C_Å": [null, 1.748, null]}, "charge_-1": {"change_in_formation_energy_meV": [400, 0, -392], "mean_distance_from_Mn_to_its_4_nearest_C_Å": [1.737, 1.744, 1.751]}, "(+1/0)_above_the_valence_band_eV": [null, 1.382, null], "(0/-1)_above_the_valence_band_eV": [null, 3.09, null]}, "biaxial_strain_on_(0 0 1)_unless_another_is_named": {"strain_%": [-2.0, -1.0, 0.0, 1.0, 2.0], "stress_GPa": [-26.75, -12.89, 0.0, 11.97, 23.08], "volume_change_per_unit_strain": 1.76, "band_gap_eV": [5.068, 5.2, 5.327, 4.951, 4.59], "rise_of_the_valence_top_beyond_its_mean_slope_meV": [146, 69, 0, 130, 254], "what_spin–orbit_coupling_would_add_to_that_rise_meV": [0, 0, 0, -5, -5], "charge_+1": {"change_in_formation_energy_meV": [1052, 525, 0, -330, -668], "the_same_at_the_conduction_band_meV": [792, 398, 0, -706, -1405], "mean_distance_from_Mn_to_its_4_nearest_C_Å": [1.745, 1.754, 1.763, 1.772, 1.782]}, "charge_0": {"change_in_formation_energy_meV": [null, null, 0, null, null], "mean_distance_from_Mn_to_its_4_nearest_C_Å": [null, null, 1.748, null, null]}, "charge_-1": {"change_in_formation_energy_meV": [787, 396, 0, -592, -1175], "mean_distance_from_Mn_to_its_4_nearest_C_Å": [1.727, 1.736, 1.744, 1.753, 1.761]}, "(+1/0)_above_the_valence_band_eV": [null, null, 1.382, null, null], "(0/-1)_above_the_valence_band_eV": [null, null, 3.09, null, null]}, "uniaxial_stress_along_[1 1 0]_unless_another_is_named": {"strain_%": [-1.0, 0.0, 1.0], "stress_GPa": [-12.67, 0.0, 11.93], "volume_change_per_unit_strain": 0.87, "band_gap_eV": [5.246, 5.327, 5.129], "rise_of_the_valence_top_beyond_its_mean_slope_meV": [52, 0, 63], "what_spin–orbit_coupling_would_add_to_that_rise_meV": [-4, 0, -4], "charge_+1": {"change_in_formation_energy_meV": [274, 0, -169], "the_same_at_the_conduction_band_meV": [193, 0, -367], "mean_distance_from_Mn_to_its_4_nearest_C_Å": [1.758, 1.763, 1.767]}, "charge_0": {"change_in_formation_energy_meV": [null, 0, null], "mean_distance_from_Mn_to_its_4_nearest_C_Å": [null, 1.748, null]}, "charge_-1": {"change_in_formation_energy_meV": [176, 0, -293], "mean_distance_from_Mn_to_its_4_nearest_C_Å": [1.74, 1.744, 1.748]}, "(+1/0)_above_the_valence_band_eV": [null, 1.382, null], "(0/-1)_above_the_valence_band_eV": [null, 3.09, null]}}, "run_times": ["HSE06 relaxation and search for lower states of the perfect supercell, in the DFT code (256 atoms): 571 s on 8 vCPUs (AMD EPYC).", "HSE06 relaxation and search for lower states, in the DFT code, 4 runs (256 atoms): 31 to 79 s each on one H200.", "HSE06 relaxations and searches for lower states under strain of the perfect supercell, in the DFT code, 3 runs (256 atoms): 40 to 60 s each on one H200.", "HSE06 relaxations and searches for lower states under strain of the perfect supercell, in the DFT code, 2 runs (256 atoms): 37 to 60 s each on one H100.", "HSE06 relaxations and searches for lower states under strain, in the DFT code, 3 runs (256 atoms): 163 to 421 s each on one H200.", "DD-r²SCAN relaxation and search for lower states of the perfect supercell, in the DFT code (256 atoms): 31 s on one H200.", "DD-r²SCAN relaxation and search for lower states, in the DFT code, 3 runs (256 atoms): 37 to 95 s each on one H200.", "r²SCAN relaxation and search for lower states of the perfect supercell, in the DFT code (256 atoms): 198 s on 8 vCPUs (AMD EPYC).", "r²SCAN relaxation and search for lower states, in the DFT code, 3 runs (256 atoms): 309 to 1,264 s each on 8 vCPUs (Intel Xeon)."]}